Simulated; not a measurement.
{"formula": "Cm2Cl5", "space_group": "C2/c", "property": "magnetic ground state among collinear orders", "method": {"name": "r²SCAN", "program": "dft", "known_error": "On compounds of Ce, Yb and the actinides in our tests, it told rightly whether a magnet has a net moment or is an antiferromagnet in 29 of 41, and gave moments to 30 of 43 that have no magnetic order."}, "notes": ["The moments are spins alone, and a site's is that within a sphere whose radius is about 0.4 of its atom's shortest bond.", "The values with spin–orbit coupling rest on a further run, with no atom moved and the spins started along c. All the others leave it out.", "Nearly all the compounds of Cm from which the hull is built are copies of like elements' compounds, so a missing competing phase is likelier than usual.", "With spin–orbit coupling a gap in r²SCAN is usually too narrow, so it needn't be nearer the real one than the gap without."], "caution": "Some of these results are doubtful; see the notes after them.", "structure": {"cell": {"a": 15.129, "b": 6.351, "c": 7.411, "beta": 97.95}, "sites": [["Cm", "8f", 0.1099, 0.2186, 0.0834], ["Cl", "4e", 0, 0.9177, 0.25], ["Cl", "8f", 0.0853, 0.3756, 0.4278], ["Cl", "8f", 0.2192, 0.0779, 0.8246]], "relaxed_in": "r²SCAN", "starting_structure": "a guess, made by putting other elements into another crystal's structure, with its cell estimated from like compounds, by learned potentials and a fit to DFT's volumes"}, "values": {"magnetic_order": "ferromagnetic", "kind_of_order_is_decided_in_this_method": false, "net_moment_μB_per_formula_unit": 13.0, "magnetisation_T": 0.86, "site_moments_μB": {"Cm": 6.29}, "with_spin_orbit": {"sizes_of_spin_moments_μB": {"Cm": 6.12}, "net_spin_moment_μB_per_formula_unit": 12.67}, "without_it_on_the_same_k_points": {"sizes_of_spin_moments_μB": {"Cm": 6.29}, "net_spin_moment_μB_per_formula_unit": 13.0}, "list_of_orders": [{"order": "parallel spins", "energy_meV_per_magnetic_atom": 0}, {"order": "spins opposed in none of the Cm–Cm pairs at 4.38 Å, all at 4.41 Å, half at 4.59 Å, none at 5.15 Å, all at 5.56 Å and half at 5.59 Å", "energy_meV_per_magnetic_atom": 0.4}, {"order": "spins opposed in none of the Cm–Cm pairs at 4.38 Å, none at 4.41 Å, all at 4.59 Å, none at 5.15 Å, none at 5.56 Å and all at 5.59 Å", "energy_meV_per_magnetic_atom": 0.5}, {"order": "spins opposed in none of the Cm–Cm pairs at 4.38 Å, all at 4.41 Å, all at 4.59 Å, all at 5.15 Å, all at 5.56 Å and none at 5.59 Å", "energy_meV_per_magnetic_atom": 0.6}, {"order": "spins opposed in none of the Cm–Cm pairs at 4.38 Å, all at 4.41 Å, none at 4.59 Å, all at 5.15 Å, all at 5.56 Å and all at 5.59 Å", "energy_meV_per_magnetic_atom": 0.6}]}, "ground_state": {"method": "r²SCAN", "program": "dft", "energy_above_hull_meV_per_atom": 35}, "notes_on_the_results": {"notes": ["By their coarse meshes of k-points, the list's energies can be several meV off.", "The magnetic order is undecided, since the lowest states are too close to rank with confidence. One of them has opposed spins and no net moment, and the values are for another. The pairs that Cl bridges at over 140° are Cm–Cl–Cm at 5.56 Å (145°) and 5.59 Å (147°).", "This is the lowest state found from 11 collinear starts. The list's distances and energies, per Cm, are from rougher runs with fewer k-points, on the structure relaxed from parallel spins. With the full k-points, and relaxed only where that promised a gain, the best other state lies 0.4 meV per Cm higher. The gap depends on the order: in r²SCAN and on the same k-points, another state, with opposed spins and no net moment, has a gap that is 0.07 eV wider. The list leaves out further states, from +1.0 up.", "In r²SCAN, a gap as narrow as this crystal's is often half the real one, or less."]}}